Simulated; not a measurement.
{"reaction": "Ni(acac)2 + SiH2Cl2 → Ni(acac)Cl + SiH2ClOC(CH3)(CHC(CH3)(O))", "what": "Exchange of ligands in the gas: acac on Ni changes places with Cl on the Si of SiH2Cl2.", "abbreviations": {"acac": "acetylacetonate, C5H7O2"}, "about": "One reaction of two uncharged molecules in the gas. The first is a precursor for atomic layer or chemical vapour deposition, a fragment of one or the product of its earlier exchanges, and the other a co-reactant, etchant, by-product or radical that it may meet. Such reactions run where doses overlap, and are only analogues of those on a surface. The reaction was listed by rule, so the same pair may react faster in another way, and its molecules may never have been made. Each is taken as a monomer, though some, such as BH3 and many of Al's, dimerise. Formulas show which atoms are joined, and no multiple bonds.", "method": {"program": "PySCF 2.15.1, in Gaussian basis sets with density fitting. Elements beyond Kr have scalar-relativistic core potentials, and lighter ones no relativity.", "search": "The learned potential OrbMol-v2 searched each molecule's shapes, conformers and spins. It sought the path from random guesses with the bonds half made, and by drawing the free molecules together, and followed each saddle down on both sides. Isomers of one complex are taken to interconvert freely.", "structures": "The lowest few forms of each molecule and the lowest path's saddles were relaxed in ωB97X-D3(BJ), in def2-TZVP with def2-SVP on C and H. So were that path's intermediates, and the reactants' complex and the deepest one where the potential binds them by over 34 kJ/mol, in one whole spin. That functional also gave the harmonic vibrations (by finite differences), the dipoles, the Mayer bond orders and the Hirshfeld charges, whose free atoms are spherical, spin-restricted Hartree–Fock ones. A structure that is marked as repeated is ωB97X-V's instead, as are its vibrations.", "energies": "Single points on those structures in def2-TZVPD, with no counterpoise correction. ωB97M-V is the main method, and each molecule has the spin that is lowest in it. Open shells are unrestricted, and so is a singlet saddle, pair's complex or molecule with a partly filled d shell, where ωB97X-D3(BJ) finds that lower. Those states were tested for stability only in that functional, from which the others start. The d⁰ molecules of Cr, Ru and Os were tested too, unless a doubt says otherwise, but are taken as open shells only where all four functionals prefer that by 8 kJ/mol or more, since exact exchange favours it. Other singlet molecules are restricted and untested. r²SCAN has no exact exchange, and usually puts barriers too low. Spin–orbit coupling is left out, but for the levels of free O, OH and halogen atoms, which are from separate first-order PBE0 runs in our DFT code.", "thermal_terms": "Ideal gases at 1 bar, of rigid rotors with unscaled harmonic vibrations, each in one conformer. The entropy of modes under about 100 cm⁻¹ is damped by Grimme's formula. All the methods share these terms.", "rates": "Transition-state theory from the free reactants over each saddle, with Eckart's tunnelling. That is in series with their meeting, as hard spheres 5 Å across, and with the products' parting, by detailed balance with such a meeting (or for a single product, with its falling apart at kT/h). They're forward rates, in the limit of high pressure, with any complex in a steady state. An error of 10 kJ/mol changes one eightfold at 300 °C. The shared entropies' error can be tenfold too, and isn't in the spread."}, "known_errors": ["Against measurements on small molecules, ωB97M-V missed three of our five marks. Its reaction enthalpies are off by 7 kJ/mol on average (8%) in 27 cases with no transition metal, which passed, and by 20 (24%) in 14 with one, which missed. Its 16 rates of abstraction are off threefold on average, which passed. Its 12 other rates are off twentyfold, and their changes between like cases by 106%, which missed. The worst are its only two of transition metals: Ti(NMe2)4 with NH3 is ten million times too slow, for no known reason, and Fe(CO)4 with H2, which changes spin, 20,000 times too fast. Its 20 activation energies are off by 7 kJ/mol (42%), which missed. In that order CCSD(T), which lacks that Ti case, is off by 6%, 16%, elevenfold, eightfold and 21%. Four more cases have no calculated rate. Nearly all the rates are of silanes and germanes, and none is of Mo, W, Ru, Rh or Ir, nor of an exchange between centres, a silylation, an addition to an oxo or a transfer of O.", "In 47 random cases with a rate, most of them small, a separate search from other random starts gave one over ten times higher in 1 (2%), by 300,000 times, and over ten times lower in 2.", "DFT refines only the potential's lowest saddle for a stage, unless that fails. "], "molecules": {"Ni(acac)2": {"spin": "triplet", "other_spins_over_it_kJ_mol": {"singlet": {"ωB97M-V": 2.5, "PW6B95-D3(BJ)": -3.7, "PBE0-D3(BJ)": 3.9, "r²SCAN-D4": -16.6}}, "reacting_bonds": ["Ni–O 1.93 Å, order 0.53; summed over that group's 2 donor atoms, 1.03"], "charges_e": ["Ni +0.42"], "dipole_D": 0.79, "symmetry_number": 2}, "SiH2Cl2": {"spin": "singlet", "reacting_bonds": ["Si–Cl 2.04 Å, order 1.18"], "charges_e": ["Si +0.35"], "dipole_D": 1.23, "symmetry_number": 2}, "Ni(acac)Cl": {"spin": "triplet", "other_spins_over_it_kJ_mol": {"singlet, as one determinant that mixes spins (⟨S²⟩ is 0.71 in ωB97M-V), so the pure spin's gap can be twice this": {"ωB97M-V": 40.6, "PW6B95-D3(BJ)": 33.9, "PBE0-D3(BJ)": 38.5, "r²SCAN-D4": 34.6}}, "reacting_bonds": ["Ni–Cl 2.12 Å, order 1.01"], "charges_e": ["Ni +0.41"], "dipole_D": 6.18, "symmetry_number": 1}, "SiH2ClOC(CH3)(CHC(CH3)(O))": {"spin": "singlet", "reacting_bonds": ["Si–O 1.72 Å, order 0.87; summed over that group's 2 donor atoms, 1.38"], "charges_e": ["Si +0.35"], "dipole_D": 7.0, "symmetry_number": 1}}, "reaction_enthalpy_at_298_K_kJ_mol": {"ωB97M-V": 41.0, "PW6B95-D3(BJ)": 38.8, "PBE0-D3(BJ)": 43.1, "r²SCAN-D4": 46.7, "range": "7.9 kJ/mol, 19% of their mean size", "signs": "agree"}, "of_which_zero_point_kJ_mol": 2.3, "reaction_entropy_at_298_K_J_mol_K": 18.6, "ωB97M-V_reaction_free_energy_at_1_bar_kJ_mol": {"100 °C": 34.0, "200 °C": 32.1, "300 °C": 30.3, "400 °C": 28.4}, "paths": [{"whole_spin": "triplet", "tries": 336, "path": "The lowest that one search found. A lower one may exist.", "another_search": "Those tries were in two searches, of which the other gave a path that DFT didn't confirm whole.", "stages": [{"saddle_between": "the reactants' complex and an intermediate with both the old and the new bonds, by descents on the potential, whose saddle is like this one", "imaginary_mode_cm-1": "62i", "enthalpy_over_the_free_reactants_at_298_K_kJ_mol": {"ωB97M-V": -3.9, "PW6B95-D3(BJ)": 0.3, "PBE0-D3(BJ)": 3.4, "r²SCAN-D4": -1.4, "range": "7.3 kJ/mol, of values near zero", "signs": "differ"}, "of_which_zero_point_kJ_mol": 4.2, "entropy_at_298_K_J_mol_K": -185.1, "parting": ["Si–Cl 2.13 Å, order 0.96"], "forming": ["Ni–Cl 2.48 Å, order 0.35", "Si–O 2.12 Å, order 0.37"], "charge_on_the_first_reactants_atoms_e": 0.06, "spin_on_them": 1.96}, {"repeated": "So it was repeated in ωB97X-V, which gave any structure and vibrations here.", "saddle_between": "an intermediate with both the old and the new bonds and the products' complex, by descents in DFT", "imaginary_mode_cm-1": "34i", "enthalpy_over_the_free_reactants_at_298_K_kJ_mol": {"ωB97M-V": -18.6, "PW6B95-D3(BJ)": -18.0, "PBE0-D3(BJ)": -8.1, "r²SCAN-D4": -5.3, "range": "13.3 kJ/mol, 106% of their mean size", "signs": "agree"}, "of_which_zero_point_kJ_mol": 4.4, "entropy_at_298_K_J_mol_K": -197.4, "parting": ["Ni–O 2.16 Å, order 0.17", "Si–Cl 3.05 Å, order 0.19"], "forming": ["Ni–Cl 2.25 Å, order 0.76", "Si–O 1.81 Å, order 0.67; summed over that group's 2 donor atoms, 1.35"], "other_bonds_between_the_two": ["Ni–Cl 2.53 Å, order 0.35"], "charge_on_the_first_reactants_atoms_e": 0.32, "spin_on_them": 1.9}]}], "rates": {"caution": "Some of these results are doubtful; see the notes after them.", "°C": [100, 200, 300, 400], "log10_rate_constant_cm3_per_molecule_and_s": {"ωB97M-V": [-15.7, -15.7, -15.7, -15.7], "PW6B95-D3(BJ)": [-16.2, -16.1, -16.0, -16.0], "PBE0-D3(BJ)": [-16.7, -16.5, -16.4, -16.3], "r²SCAN-D4": [-16.3, -16.3, -16.3, -16.2], "range": [1.0, 0.8, 0.7, 0.6]}, "ωB97M-V_log10_chance_per_collision": [-6.1, -6.1, -6.2, -6.2], "ωB97M-V_limited_at_300_°C_by": "a saddle", "ωB97M-V_tunnelling_factor_at_the_highest_saddle": [1.0, 1.0, 1.0, 1.0], "notes_on_the_results": {"caution": ["The other search's path has no rate, and may lie lower, so the real rate may be far higher than the one given."]}}, "doubts": ["Some of these results are doubtful; see the notes after them."], "notes_on_the_results": {"doubts": ["Ni(acac)2 is lower as a singlet in PW6B95-D3(BJ) (4 kJ/mol) and r²SCAN-D4 (17 kJ/mol), but every method's values are for the triplet.", "Only one of the two searches found the lowest saddle, and it found no other near it. So this pair's saddles are easily missed, and a far lower one may exist.", "Its highest saddle lies below the free reactants in electronic energy, where transition-state theory overstates the rate. No barrier was sought on the way into the complex before it.", "The other search's path has no rate, and may lie lower, so the real rate may be far higher than the one given."]}, "run_times": ["search over shapes, conformers and spins, with the learned potential OrbMol-v2 (29 atoms): 203 s on 16 vCPUs (AMD EPYC).", "ωB97X-D3(BJ) relaxations and vibrations, and single points in four functionals, in PySCF (29 atoms): 9,470 s on 16 vCPUs (AMD EPYC).", "search over shapes, conformers and spins, with the learned potential OrbMol-v2, 3 runs (5 to 18 atoms): 13 to 80 s each on 4 vCPUs (AMD EPYC, Intel Xeon).", "ωB97X-D3(BJ) relaxations and vibrations, and single points in four functionals, in PySCF (5 atoms): 66 s on 4 vCPUs (AMD EPYC).", "ωB97X-D3(BJ) relaxations and vibrations, and single points in four functionals, in PySCF, 2 runs (16 to 18 atoms): 779 to 6,418 s each on 8 vCPUs (AMD EPYC).", "search for a reaction's path, with the learned potential OrbMol-v2, 2 runs (34 atoms): 2,426 to 2,565 s each on 16 vCPUs (Intel Xeon).", "ωB97X-D3(BJ) saddle search and vibrations, and single points in four functionals, in PySCF, 3 runs (34 atoms): 39,903 to 51,887 s each on 32 vCPUs (AMD EPYC, Intel Xeon).", "a saddle search in PySCF, with no result as it passed its time limit: 60,004 s on 32 vCPUs (Intel Xeon).", "ωB97X-D3(BJ) saddle search and vibrations, and single points in four functionals, in PySCF (34 atoms): 52,698 s on 60 vCPUs (AMD EPYC).", "ωB97X-D3(BJ) relaxation of a complex, its vibrations, and single points in four functionals, in PySCF, 6 runs (34 atoms): 13,074 to 19,507 s each on 32 vCPUs (AMD EPYC, Intel Xeon).", "ωB97X-V relaxation of a complex, its vibrations, and single points in four functionals, in PySCF, 2 runs (34 atoms): 22,071 to 24,660 s each on 32 vCPUs (AMD EPYC, Intel Xeon).", "a repeat in ωB97X-V in PySCF, with no result as it passed its time limit: 60,004 s on 32 vCPUs (Intel Xeon).", "ωB97X-V saddle search and vibrations, and single points in four functionals, in PySCF (34 atoms): 46,418 s on 60 vCPUs (Intel Xeon)."]}